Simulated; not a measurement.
{"series": "Adsorption of compounds of Co on hydroxylated α-Al₂O₃(0001), with 15.3 bridging OH per nm²", "what_changes": "the ligands", "about": "These values are gathered from the members' own records, and the series may have further members that aren't given here. A pair of members is compared in the methods that have both. The methods disagree on it if two put it in opposite orders, each by more than any stated margin, and it's otherwise too close to tell if one is within that margin. Signs are counted likewise. A percentage is null where the mean size is within the margin. Agreement between methods doesn't show that they're right.", "quantities": [{"quantity": "adsorption energy, in eV", "methods_and_checks": ["Plane-wave PAW DFT, with one adsorbate in a periodic slab's cell. A learned potential proposed the poses, r²SCAN+rVV10 relaxed the best, and the other functionals took its lowest structure, which they relaxed again on metals and left as it was elsewhere, so another form may be lower in them. Each value is for the lowest structure found in which the adsorbate stays whole, counted from the clean slab and the free adsorbate, and is negative for binding. A member that reacted in every start, or in effect in its lowest structure, is missing. Reactions weren't searched for and no barrier was calculated, so a member with no remark on a lower product may be only metastable too. Members can also differ in their cell, as each one's coverage shows, and unlike surfaces in their slab's thickness and in how fully they're ended."], "members": [{"member": "Co(CO)3(NO)", "note": "0.7 per nm²; hydrogen-bonded; its class is unchecked against measurements", "r²SCAN+rVV10": -0.51, "rev-vdW-DF2": -0.41, "RPBE-D3": -0.52, "HSE06-D3": -0.56, "ωB97M-V": -0.53}, {"member": "CoCp(CO)2", "note": "0.7 per nm²; no bond to the surface; its class is unchecked against measurements", "r²SCAN+rVV10": -0.83, "rev-vdW-DF2": -0.71, "RPBE-D3": -0.85, "HSE06-D3": -0.87, "ωB97M-V": -0.85}, {"member": "CoCp2", "note": "0.7 per nm²; no bond to the surface; its class is unchecked against measurements", "r²SCAN+rVV10": -0.75, "rev-vdW-DF2": -0.65, "RPBE-D3": -0.79, "HSE06-D3": -0.83, "ωB97M-V": -0.82}, {"member": "Co(MeCp)2", "note": "0.7 per nm²; no bond to the surface; its class is unchecked against measurements", "r²SCAN+rVV10": -0.81, "rev-vdW-DF2": -0.7, "RPBE-D3": -0.85, "HSE06-D3": -0.9, "ωB97M-V": -0.89}, {"member": "CoCl2(tmeda)", "note": "0.7 per nm²; hydrogen-bonded; its class is unchecked against measurements", "r²SCAN+rVV10": -1.11, "rev-vdW-DF2": -0.98, "RPBE-D3": -1.08, "HSE06-D3": -1.25, "ωB97M-V": -1.16}, {"member": "Co(acac)2", "note": "0.7 per nm²; Co bonded to the surface's O at 2.10 Å, hydrogen-bonded; its class is unchecked against measurements", "r²SCAN+rVV10": -1.82, "rev-vdW-DF2": -1.5, "RPBE-D3": -1.72, "HSE06-D3": -1.98, "ωB97M-V": -2.04}, {"member": "Co(EtCp)2", "note": "0.7 per nm²; no bond to the surface; its class is unchecked against measurements. ", "r²SCAN+rVV10": -1.01, "rev-vdW-DF2": -0.86, "RPBE-D3": -1.04, "HSE06-D3": -1.09, "ωB97M-V": -1.1}, {"member": "Co(acac)3", "note": "0.7 per nm²; no bond to the surface; its class is unchecked against measurements", "r²SCAN+rVV10": -0.92, "rev-vdW-DF2": -0.79, "RPBE-D3": -0.98, "HSE06-D3": -1.1, "ωB97M-V": -0.98}, {"member": "Co(iPr-amd)2", "note": "0.7 per nm²; no bond to the surface; its class is unchecked against measurements", "r²SCAN+rVV10": -1.28, "rev-vdW-DF2": -1.07, "RPBE-D3": -1.29, "HSE06-D3": -1.35, "ωB97M-V": -1.41}, {"member": "Co(tBu-dad)2", "note": "0.7 per nm²; no bond to the surface; its class is unchecked against measurements", "r²SCAN+rVV10": -1.11, "rev-vdW-DF2": -0.93, "RPBE-D3": -1.16, "HSE06-D3": -1.26, "ωB97M-V": -1.25}], "agreement": {"margin": 0.05, "all methods": {"on_each_member's_sign": {"agree": 10, "disagree": 0}, "on_each_pair's_order": {"agree": 39, "disagree": 0, "too_close_to_tell": 6}}, "rev-vdW-DF2 against r²SCAN+rVV10": {"on_each_member's_sign": {"agree": 10, "disagree": 0}, "on_each_pair's_order": {"agree": 42, "disagree": 0, "too_close_to_tell": 3}, "mean_difference": 0.155, "mean_absolute_difference_as_percent_of_the_mean_size": 15.3, "mean_absolute_difference_in_changes_between_members_as_percent_of_their_mean_size": 17.8}, "RPBE-D3 against r²SCAN+rVV10": {"on_each_member's_sign": {"agree": 10, "disagree": 0}, "on_each_pair's_order": {"agree": 42, "disagree": 0, "too_close_to_tell": 3}, "mean_difference": -0.013, "mean_absolute_difference_as_percent_of_the_mean_size": 3.8, "mean_absolute_difference_in_changes_between_members_as_percent_of_their_mean_size": 12.5}, "HSE06-D3 against r²SCAN+rVV10": {"on_each_member's_sign": {"agree": 10, "disagree": 0}, "on_each_pair's_order": {"agree": 41, "disagree": 0, "too_close_to_tell": 4}, "mean_difference": -0.104, "mean_absolute_difference_as_percent_of_the_mean_size": 10.2, "mean_absolute_difference_in_changes_between_members_as_percent_of_their_mean_size": 14.6}, "ωB97M-V against r²SCAN+rVV10": {"on_each_member's_sign": {"agree": 10, "disagree": 0}, "on_each_pair's_order": {"agree": 42, "disagree": 0, "too_close_to_tell": 3}, "mean_difference": -0.088, "mean_absolute_difference_as_percent_of_the_mean_size": 8.7, "mean_absolute_difference_in_changes_between_members_as_percent_of_their_mean_size": 17.5}}}]}